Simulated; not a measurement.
{"series": "Adsorption of SiMe2(NMe2)2 on monoclinic HfO₂(001)", "what_changes": "how the surface is ended", "about": "These values are gathered from the members' own records, and the series may have further members that aren't given here. A pair of members is compared in the methods that have both. The methods disagree on it if two put it in opposite orders, each by more than any stated margin, and it's otherwise too close to tell if one is within that margin. Signs are counted likewise. A percentage is null where the mean size is within the margin. Agreement between methods doesn't show that they're right.", "quantities": [{"quantity": "adsorption energy, in eV", "methods_and_checks": ["Plane-wave PAW DFT, with one adsorbate in a periodic slab's cell. A learned potential proposed the poses, r²SCAN+rVV10 relaxed the best, and the other functionals took its lowest structure, which they relaxed again on metals and left as it was elsewhere, so another form may be lower in them. Each value is for the lowest structure found in which the adsorbate stays whole, counted from the clean slab and the free adsorbate, and is negative for binding. A member that reacted in every start, or in effect in its lowest structure, is missing. Reactions weren't searched for and no barrier was calculated, so a member with no remark on a lower product may be only metastable too. Members can also differ in their cell, as each one's coverage shows, and unlike surfaces in their slab's thickness and in how fully they're ended."], "members": [{"member": "bare monoclinic HfO₂(001)", "note": "0.9 per nm²; N bonded to the surface's Hf at 2.32 Å, with 1 Hf–O bond of the slab opened; counted from a metastable form of the clean slab; its class is unchecked against measurements", "r²SCAN+rVV10": -2.08, "rev-vdW-DF2": -1.63, "RPBE-D3": -1.62, "HSE06-D3": -2.2, "ωB97M-V": -2.15}, {"member": "fluorinated monoclinic HfO₂(001), with 7.6 bridging F per nm²", "note": "0.9 per nm²; N bonded to the surface's Hf at 2.50 Å; counted from a metastable form of the clean slab; its class is unchecked against measurements", "r²SCAN+rVV10": -1.36, "rev-vdW-DF2": -1.05, "RPBE-D3": -1.06, "HSE06-D3": -1.35, "ωB97M-V": -1.46}, {"member": "aminated monoclinic HfO₂(001), with 3.8 bridging NH₂ and 3.8 bridging OH per nm²", "note": "0.9 per nm²; hydrogen-bonded; counted from a metastable form of the clean slab; its class is unchecked against measurements", "r²SCAN+rVV10": -0.82, "rev-vdW-DF2": -0.65, "RPBE-D3": -0.85, "HSE06-D3": -0.94, "ωB97M-V": -0.89}, {"member": "hydroxylated monoclinic HfO₂(001), with 7.6 bridging OH per nm²", "note": "0.9 per nm²; hydrogen-bonded; its class is unchecked against measurements", "r²SCAN+rVV10": -1.07, "rev-vdW-DF2": -0.91, "RPBE-D3": -1.06, "HSE06-D3": -1.17, "ωB97M-V": -1.09}], "agreement": {"margin": 0.05, "all methods": {"on_each_member's_sign": {"agree": 4, "disagree": 0}, "on_each_pair's_order": {"agree": 5, "disagree": 0, "too_close_to_tell": 1}}, "rev-vdW-DF2 against r²SCAN+rVV10": {"on_each_member's_sign": {"agree": 4, "disagree": 0}, "on_each_pair's_order": {"agree": 6, "disagree": 0}, "mean_difference": 0.273, "mean_absolute_difference_as_percent_of_the_mean_size": 20.5, "mean_absolute_difference_in_changes_between_members_as_percent_of_their_mean_size": 24.8}, "RPBE-D3 against r²SCAN+rVV10": {"on_each_member's_sign": {"agree": 4, "disagree": 0}, "on_each_pair's_order": {"agree": 5, "disagree": 0, "too_close_to_tell": 1}, "mean_difference": 0.185, "mean_absolute_difference_as_percent_of_the_mean_size": 15.0, "mean_absolute_difference_in_changes_between_members_as_percent_of_their_mean_size": 43.2}, "HSE06-D3 against r²SCAN+rVV10": {"on_each_member's_sign": {"agree": 4, "disagree": 0}, "on_each_pair's_order": {"agree": 6, "disagree": 0}, "mean_difference": -0.0825, "mean_absolute_difference_as_percent_of_the_mean_size": 6.6, "mean_absolute_difference_in_changes_between_members_as_percent_of_their_mean_size": 10.1}, "ωB97M-V against r²SCAN+rVV10": {"on_each_member's_sign": {"agree": 4, "disagree": 0}, "on_each_pair's_order": {"agree": 6, "disagree": 0}, "mean_difference": -0.065, "mean_absolute_difference_as_percent_of_the_mean_size": 4.9, "mean_absolute_difference_in_changes_between_members_as_percent_of_their_mean_size": 5.9}}}]}